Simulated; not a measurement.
{"formula": "Cu4Ti7S16", "space_group": "R3m", "property": "Bader charges", "method": {"name": "r²SCAN, with Bader's analysis of the density", "program": "our DFT code", "known_error": "In our tests on over 100 crystals, our DFT code's and VASP's mean charges of an element differed by 0.01 e in the median, and by about 0.3 e at most, in perchlorates, where our DFT code's match a calculation with all the electrons."}, "notes": ["Sites are numbered by element in the order of the structure's list, and are given only where an element's atoms differ by 0.05 e or more.", "A Bader charge is not an oxidation state: in a salt it's usually smaller, and in an alloy it also counts how the atoms share the space.", "Our own script averages the atoms' charges, and gives any maximum of the density on a bond between two like atoms of a non-metal or metalloid to those atoms.", "Electrons between the atoms, as in an electride, count as an atom's unless the density has a maximum there.", "The remaining notes are on the crystal's structure and ground state.", "r²SCAN puts Cu's and Ag's filled d levels too high, so such a compound's gap is typically 0.6 to 1.1 eV too narrow, and can close."], "structure": {"cell": {"a": 7.036, "c": 34.608}, "sites": [["Cu", "3a", 0, 0, 0], ["Cu", "3a", 0, 0, 0.1221], ["Cu", "3a", 0, 0, 0.3108], ["Cu", "3a", 0, 0, 0.6218], ["Ti", "3a", 0, 0, 0.8157], ["Ti", "9b", 0.1627, 0.8373, 0.3939], ["Ti", "9b", 0.1677, 0.8323, 0.8944], ["S", "3a", 0, 0, 0.1875], ["S", "3a", 0, 0, 0.4337], ["S", "3a", 0, 0, 0.6879], ["S", "3a", 0, 0, 0.9342], ["S", "9b", 0.1574, 0.8426, 0.7689], ["S", "9b", 0.16, 0.84, 0.2667], ["S", "9b", 0.1726, 0.8274, 0.5203], ["S", "9b", 0.1727, 0.8273, 0.0215]], "relaxed_in": "r²SCAN", "starting_structure": "a guess, made by putting other elements into another crystal's structure, and relaxing or resizing it with learned potentials"}, "values": {"mean_charges_e": {"Cu": 0.65, "Ti": 1.85, "S": -0.97}, "charges_of_unlike_sites_e": {"Cu1": 0.63, "Cu2": 0.64, "Cu3": 0.71, "Cu4": 0.63, "S1": -1.01, "S2": -0.95, "S3": -1.02, "S4": -1.02, "S5": -1.03, "S6": -0.93, "S7": -0.96, "S8": -0.94}, "mean_basin_volumes_Å3": {"Cu": 12.8, "Ti": 8.9, "S": 23.8}}, "ground_state": {"method": "r²SCAN", "program": "our DFT code", "energy_above_hull_meV_per_atom": 0, "magnetic_order": "none"}, "run_times": {"this_property": ["Our DFT code, r²SCAN single point with Bader charges (27 atoms, 196 k-points): 25 s on 16 vCPUs (AMD EPYC)."]}}